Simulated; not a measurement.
{"film": "amorphous In–Ti oxide (In:Ti = 5:1)", "defect": "an oxygen vacancy", "series": "Oxygen vacancies in amorphous In–Ti oxide (In:Ti = 5:1), from site to site", "method": "Plane-wave PAW DFT in our DFT code, at the one k-point (¼, ¼, ¼) and at the film's own fixed lattice. r²SCAN found the structures, with the middle of a smooth cutoff at 330 eV in the searches and then at 540 eV. HSE06, DD-PBE0 and HISS are single points at those structures, at 510 eV. DD-PBE0 has 1/ε∞ = 0.24 of exact exchange, by the film's calculated ε∞, and HISS is a double range-separated hybrid. An even number of electrons was relaxed without spin, and then tested for a lower magnetic state in r²SCAN, but in the hybrids' single points only at saddles with a narrow gap, and where Ti has about a fifth or more of r²SCAN's highest filled level. \"HSE06, relaxed\" is no single point, but has each structure converged again in HSE06. At each charge DFT relaxed starting structures about the site, and for a full shell that stayed there a learned potential proposed more. The lowest form at the site was taken, which needn't be the lowest in the cell. Where hops were searched, it then settled, step by step, into any lower minimum that it reaches with its electrons kept, either over less than 0.2 eV or, if that minimum is no hop away, by a way no higher than its lowest hop. Values are for the settled form unless they say otherwise. No search was made for single electrons on one or two Ti ions, which r²SCAN may not hold. A vacancy lies at that O site of the perfect film which is left over when all O are matched to those by the least movement, so it can move while trapped electrons stay on some of the same metals. An ionised one often settles at another site, and its main level then includes that move. Annealing, which wasn't done, would let an ionised one find lower sites and the glass close up further about it, and so raise its levels. Where no other start held two electrons, some moved metals or an O by 1 to 3 Å to make room for them, and how fast such a form arises is unknown. A hop moves an O or H by over 1.5 Å to another site, or changes what an H is bonded to. It keeps any trapped electrons at every minimum and saddle on its way, and in r²SCAN has a barrier back of at least 0.15 eV. Its barrier is r²SCAN's highest saddle over the start, with no zero-point energy or correction for images. Where it has several, those within 0.1 eV of that one were tested too, and some lower ones, as where its prefactor is large. Its rate adds the waiting time over any of them that lengthens the wait by a quarter or more in some method. An untested one may still be the slowest. A rate is along that one way, and counts no time in any minimum but the start. A hop's end may fall further. A single hop may be undone, so these aren't the activation energies of diffusion. Climbing-image nudged elastic bands (NEBs) ran towards the likeliest neighbouring minima. A saddle was sought at each hump, and any that converged was relaxed down both sides, until saddles, or NEBs with no hump, joined the two ends, or a few rounds had run. The lowest hops found are given, with each sort of end in turn. Rates are from harmonic transition-state theory with quantum modes and no thermal expansion, times Skodje and Truhlar's tunnelling factor for a parabolic barrier. A prefactor is one saddle's rate divided by exp(−barrier/kT), so it includes the zero-point energy, which the barrier leaves out. Every method's rate has r²SCAN's prefactor, in which any other mode within 15 cm⁻¹ of zero counts as 15. The modes are the whole cell's, at the lower cutoff. Structures and charges are r²SCAN's. A metal counts as bonded to O and to H within 2.65 and 2.45 Å for In and 2.55 and 2.3 Å for Ti. A bond to O is broken or made if it passes that by 0.15 Å on both sides. Coordinates are in Å from the O, the vacant site, the H or the middle of two H.", "film's_making": "The film is modelled by 6 cubic and periodic cells of 155 atoms, with no surface and no hydrogen of their own. They're fully oxidised (In at +3, Ti at +4), so no cation dopes them, and they have no carriers. A learned potential cooled each from a melt, at 30 K/ps from 1,900 to 700 K, at no pressure. Its cations began mixed at random, and cells so small can't show whether they would separate. 1 more of this film's cells was dropped for beginning to crystallise. r²SCAN relaxed the cells to zero pressure, though a cube keeps a shear stress, mostly of 1 to 2 GPa, and aged them: it put a vacancy (neutral, and +2) or a proton at each O, or a hydride beside each metal atom, relaxed, undid that and relaxed again, and kept forms that were over 0.04 eV lower with no O–O or metal–metal bond. A wider search can still find lower ones. A sputtered or ALD film isn't made so, and its structure may differ.", "known_errors": "A random sample of defects was repeated, across some tens of amorphous oxides of In or Sn with various other cations. At the same structures, 55 r²SCAN barriers differed in VASP by 0.04 eV (root mean square; 5% of their mean). Against the RPA at the same structures, 227 barriers differed by 14% of their mean in r²SCAN, 8% in HSE06, 7% in DD-PBE0 and 18% in HISS (root mean squares). On average r²SCAN's were 7% lower, and HISS's 7% higher. The following tests are of the same methods in amorphous In–Ga–Zn oxides, and not in this film. At 34 sites r²SCAN's search was repeated with twice the effort and another seed. Of their 50 lowest barriers, 37 stayed within 0.05 eV. The rest moved by a median of 24%, and three several-fold, mostly as the defect began in another form. At the full cutoff and with opposite finite differences, 12 hops' r²SCAN prefactors moved by 0.08 of a decade (root mean square; 20%), but the harmonic approximation itself wasn't tested. Converged again in cells eight times as large, in r²SCAN at the lower cutoff, 61 barriers moved by 0.10 eV (root mean square; 12% of their mean), and most where the defect rearranges the film widely. Nine more had saddles whose filled level lay over r²SCAN's conduction edge or within 0.3 eV of it, and at least four of those ionised. Even with their electrons kept at the defect, the nine fell by 25% on average (17% in HSE06 at those structures), and two by over 75%. ", "lab_check": "Nothing that this method gives for defects in this film has been checked against measurements. Against six measured amorphous oxides with Sn or Mg, HSE06's gaps were on average 31% too narrow, and HISS's and DD-PBE0's 12 and 15% off (root mean squares). What follows is of the same method in oxides of In, Ga and Zn alone. We found no measured barrier or rate that is known to be this defect's, so these values are unchecked. Models of films' anneals and transistors' drift that were built on like calculations have missed their tests against measurements.", "cell": {"atoms": "In50 Ti10 O95", "side_Å": 12.61, "film's_density_g/cm³": 6.37}, "site": "cell 5, site 77 (In2Ti2), an O that was chosen at random, apart from its cell's others", "charges": [{"charge": "+2", "start": {"vacant_O_site_in_the_perfect_film,_which_isn't_the_chosen_one": {"its_metals_(and_how_many_O_each_has)": "In at 2.13 Å (5 O), In at 2.17 Å (6 O), In at 2.18 Å (6 O)", "Bader_charge_e": -1.3, "electron's_potential_energy_over_the_mean_at_O_eV": 0.56}}, "search": "20 relaxations at neighbouring places, 20 NEBs and 30 saddles", "hops": [{"hop": "the vacancy moves", "saddles_on_the_way": 1, "film's_change": {"furthest_move": "O by 3.24 Å", "move_over_0.5_Å": "4 O and 2 In", "bonds_broken": "3 In–O and 1 Ti–O", "bonds_made": "4 In–O and 1 Ti–O"}, "saddle": {"its_unstable_mode_moves_most": "O", "moving_O's_metals": "In at 2.09 Å (6 O), In at 2.13 Å (6 O)", "atoms_within_3.5_Å_of_the_moving_O_xyz": "O 0.00 0.00 0.00; In 1.32 0.64 -1.49; In 0.67 -1.33 1.52; O 1.21 0.67 2.24; Ti 0.11 2.17 1.85; O -1.53 -1.52 1.88; O 1.37 -1.80 -1.77; In -2.55 -1.41 -0.02; O -0.02 1.87 -2.45; O -1.15 3.00 0.35; O -3.19 0.56 0.12; O -1.59 1.63 2.33; O 3.23 0.27 -0.52; O 0.93 -3.25 0.52; Ti 0.28 -3.24 -1.22", "imaginary_wavenumber_cm⁻¹": 120}, "end": {"metals_about_the_emptied_site": "In2Ti"}, "end_over_the_start_eV": {"r²SCAN": 0.77, "HSE06": 0.8, "DD-PBE0": 0.79, "HISS": 0.92, "HSE06, relaxed": 0.8}, "barrier_eV": {"r²SCAN": 1.35, "HSE06": 1.45, "DD-PBE0": 1.44, "HISS": 1.64, "HSE06, relaxed": 1.42}, "barrier's_range_across_methods": {"eV": 0.3, "percent_of_their_mean": 20}, "zero-point_change_eV": -0.04, "rates": {"100 °C": {"prefactor_THz": 39.0, "log10_of_the_rate_per_second": {"r²SCAN": -4.6, "HSE06": -6.0, "DD-PBE0": -5.8, "HISS": -8.6, "HSE06, relaxed": -5.6}, "range_in_decades": 4.0}, "250 °C": {"prefactor_THz": 35.0, "log10_of_the_rate_per_second": {"r²SCAN": 0.6, "HSE06": -0.4, "DD-PBE0": -0.3, "HISS": -2.3, "HSE06, relaxed": -0.1}, "range_in_decades": 2.8}, "400 °C": {"prefactor_THz": 34.0, "log10_of_the_rate_per_second": {"r²SCAN": 3.5, "HSE06": 2.7, "DD-PBE0": 2.8, "HISS": 1.2, "HSE06, relaxed": 2.9}, "range_in_decades": 2.2}}}, {"hop": "the vacancy moves", "saddles_on_the_way": 2, "film's_change": {"furthest_move": "O by 2.75 Å", "move_over_0.5_Å": "7 O and 1 In", "bonds_broken": "8 In–O and 2 Ti–O", "bonds_made": "7 In–O"}, "saddle": {"its_unstable_mode_moves_most": "O", "moving_O's_metals": "Ti at 1.83 Å (5 O), In at 2.19 Å (6 O), In at 2.42 Å (6 O)", "atoms_within_3.5_Å_of_the_moving_O_xyz": "O 0.00 0.00 0.00; Ti -1.26 -0.18 -1.31; In -0.71 1.55 1.38; In 1.93 1.23 -0.78; O 1.47 1.53 1.37; O -1.30 2.14 -0.79; O -0.62 -1.82 -1.81; In 0.14 -2.17 1.72; O -2.92 -0.22 -0.61; O 1.71 -2.47 0.49; O 2.40 -0.51 -1.88; In 1.58 -2.42 -1.57; O -1.12 0.44 3.19; O 1.41 -0.91 2.97", "imaginary_wavenumber_cm⁻¹": 78}, "end": {"metals_about_the_emptied_site": "In2Ti"}, "end_over_the_start_eV": {"r²SCAN": 1.09, "HSE06": 0.96, "DD-PBE0": 0.97, "HISS": 0.98, "HSE06, relaxed": 0.93}, "barrier_eV": {"r²SCAN": 1.39, "HSE06": 1.32, "DD-PBE0": 1.32, "HISS": 1.48, "HSE06, relaxed": 1.32}, "barrier's_range_across_methods": {"eV": 0.16, "percent_of_their_mean": 12}, "zero-point_change_eV": 0.02, "rates": {"100 °C": {"prefactor_THz": 0.59, "log10_of_the_rate_per_second": {"r²SCAN": -6.9, "HSE06": -6.1, "DD-PBE0": -6.1, "HISS": -8.2, "HSE06, relaxed": -6.0}, "range_in_decades": 2.2}, "250 °C": {"prefactor_THz": 0.68, "log10_of_the_rate_per_second": {"r²SCAN": -1.5, "HSE06": -0.9, "DD-PBE0": -0.9, "HISS": -2.4, "HSE06, relaxed": -0.8}, "range_in_decades": 1.6}, "400 °C": {"prefactor_THz": 0.73, "log10_of_the_rate_per_second": {"r²SCAN": 1.5, "HSE06": 2.0, "DD-PBE0": 2.0, "HISS": 0.8, "HSE06, relaxed": 2.0}, "range_in_decades": 1.2}}}, {"hop": "the vacancy moves", "saddles_on_the_way": 2, "film's_change": {"furthest_move": "O by 2.62 Å", "move_over_0.5_Å": "14 O, 3 In and 1 Ti", "bonds_broken": "12 In–O and 2 Ti–O", "bonds_made": "13 In–O and 1 Ti–O"}, "saddle": {"its_unstable_mode_moves_most": "O", "moving_O's_metals": "In at 2.14 Å (5 O), In at 2.18 Å (5 O), In at 2.32 Å (7 O), In at 2.64 Å (6 O)", "atoms_within_3.5_Å_of_the_moving_O_xyz": "O 0.00 0.00 0.00; In 1.74 0.72 1.02; In -2.11 -0.18 -0.53; In 1.05 -1.53 -1.40; O 1.36 0.34 -2.21; In -1.09 -0.27 2.39; O -1.63 1.90 -0.91; Ti 0.28 1.87 -1.89; O 0.12 1.56 2.26; O 2.37 -1.34 0.67; O -2.05 -1.59 1.11; O -1.34 -1.67 -1.84; O 0.93 2.86 -0.46; O 0.50 -3.04 -0.03; O 0.59 -1.61 2.77; In -0.87 3.22 0.86", "imaginary_wavenumber_cm⁻¹": 114}, "end": {"metals_about_the_emptied_site": "In4"}, "end_over_the_start_eV": {"r²SCAN": 0.01, "HSE06": -0.15, "DD-PBE0": -0.14, "HISS": -0.29, "HSE06, relaxed": -0.16}, "barrier_eV": {"r²SCAN": 1.39, "HSE06": 1.43, "DD-PBE0": 1.43, "HISS": 1.48, "HSE06, relaxed": 1.41}, "barrier's_range_across_methods": {"eV": 0.09, "percent_of_their_mean": 6}, "zero-point_change_eV": -0.04, "rates": {"100 °C": {"prefactor_THz": 640.0, "log10_of_the_rate_per_second": {"r²SCAN": -4.0, "HSE06": -4.5, "DD-PBE0": -4.4, "HISS": -5.2, "HSE06, relaxed": -4.3}, "range_in_decades": 1.2}, "250 °C": {"prefactor_THz": 640.0, "log10_of_the_rate_per_second": {"r²SCAN": 1.4, "HSE06": 1.0, "DD-PBE0": 1.1, "HISS": 0.5, "HSE06, relaxed": 1.2}, "range_in_decades": 0.9}, "400 °C": {"prefactor_THz": 640.0, "log10_of_the_rate_per_second": {"r²SCAN": 4.4, "HSE06": 4.1, "DD-PBE0": 4.1, "HISS": 3.7, "HSE06, relaxed": 4.2}, "range_in_decades": 0.7}}}]}, {"charge": "0", "start": {"vacant_O_site_in_the_perfect_film": {"its_metals_(and_how_many_O_each_has)": "Ti at 1.94 Å (5 O), In at 2.15 Å (5 O), In at 2.20 Å (6 O), Ti at 2.42 Å (5 O)", "Bader_charge_e": -1.29, "electron's_potential_energy_over_the_mean_at_O_eV": -0.07}, "trapped_electrons": {"of_the_highest_filled_level": "In with 3 O has 37% (and gains 1.01 e), Ti with 4 O has 10% (and gains 0.11 e)", "closest_of_those_metals": "In–Ti at 3.11 Å, against 3.35 in the perfect film"}}, "search": "13 relaxations at neighbouring places, 12 NEBs and 17 saddles", "ionising": "It can give electrons to the conduction band. In r²SCAN the lowest such way found has its top 0.10 eV over the start. That is only an upper bound, and has no rate, since the band lies well over its true edge at this k-point.", "hops": "None with a converged saddle and its electrons trapped all the way was found within about 3.5 eV, which doesn't show that there is none.", "notes": ["The search went on past any minimum in which its electrons stayed on the same two metals, or in the same lone pair of a Sn, Sb or Ge, and counted that as its own site."]}], "note_on_the_runs": "A run of rough relaxations has up to four, with the time of all and the steps of the longest.", "run_times": ["rough r²SCAN relaxations of a search, in our DFT code, 10 runs (154 atoms): 52 to 1,329 s each on 4 vCPUs (AMD EPYC, Intel Xeon).", "rough r²SCAN bands, with their saddles and descents, in our DFT code, 32 runs (154 atoms): 641 to 4,999 s each on 4 vCPUs (AMD EPYC, Intel Xeon).", "r²SCAN saddle search and single point, in our DFT code, 4 runs (154 atoms): 512 to 715 s each on 8 vCPUs (Intel Xeon).", "single points in HSE06, DD-PBE0, HISS, with the search for lower states, in our DFT code, 6 runs (154 atoms): 41 to 55 s each on one H100.", "HSE06 saddle search and single point, in our DFT code, 3 runs (154 atoms): 28 to 47 s each on one H100.", "r²SCAN relaxation and single point, in our DFT code, 3 runs (154 atoms): 259 to 659 s each on 8 vCPUs (AMD EPYC, Intel Xeon).", "HSE06 relaxation and single point, in our DFT code, 3 runs (154 atoms): 20 to 36 s each on one H100.", "the whole cell's rough r²SCAN force constants, by finite differences, in our DFT code, 4 runs (154 atoms): 156 to 169 s each on one H100."]}